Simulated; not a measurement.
{"formula": "TaPd8Au2", "space_group": "C2/m", "property": "orbital make-up of the electronic states", "method": {"name": "r²SCAN, with Löwdin's projections of the states", "program": "our DFT code", "known_error": "In our tests on 61 crystals, our DFT code and VASP agreed within 0.05 eV on a centre and 1 point on a share nine times in ten, but another choice of orbitals often changes a share by 10 to 60% of itself, and typically moves a centre by 0.1 eV, or by 0.3 for an early metal's d and 0.7 for a metal's p."}, "notes": ["Our DFT code projects the states on free atoms' orbitals, made orthogonal by Löwdin's method, and our own script averages over energy, so counts and shares are approximate.", "A shell's centre is the mean energy of the middle 80% of its filled states, over all its element's atoms, and its marks are the means around their 10% and 90% points. Its count includes its share of the bonds, so a formally empty shell has one too.", "Energies are from the Fermi level, and states are counted down to −12 eV, or −17 for Ta 5d. A shell may have gaps between its marks, so its centre is a mean and needn't be a level. Weight in a distant band can pull a mark far out, and the centre too.", "Densities of states are of both spins, and are converged to about 5%, except beside narrow peaks and in dips. Those at the Fermi level are averaged over about 0.1 eV, so beside a steep edge they take in its tail.", "The rest of the states lies in shells that aren't named, such as most elements' outer s, or in no orbital, as between the atoms. Most metals' empty p shells aren't projected on, so their neighbours' counts and shares take in part of that weight.", "These states are calculated without spin–orbit coupling, which would split Au 5d and Ta 5d."], "structure": {"cell": {"a": 14.229, "b": 3.989, "c": 6.212, "beta": 104.83}, "sites": [["Ta", "2a", 0, 0, 0], ["Pd", "4i", 0.0876, 0, 0.4416], ["Pd", "4i", 0.1773, 0, 0.9101], ["Pd", "4i", 0.3689, 0, 0.8277], ["Pd", "4i", 0.4566, 0, 0.2689], ["Au", "4i", 0.275, 0, 0.3615]], "relaxed_in": "r²SCAN", "starting_structure": "a guess, made by putting other elements into another crystal's structure, and relaxing or resizing it with learned potentials"}, "values": {"filled_shells": {"Ta 5d": {"electrons_per_atom": 3.5, "centre_eV": -3.61, "lower_mark_eV": -5.3, "upper_mark_eV": -1.2}, "Pd 4d": {"electrons_per_atom": 9.3, "centre_eV": -2.84, "lower_mark_eV": -5.1, "upper_mark_eV": -0.9}, "Au 5d": {"electrons_per_atom": 9.7, "centre_eV": -4.22, "lower_mark_eV": -5.8, "upper_mark_eV": -1.7}}, "states_at_the_fermi_level_per_eV_per_atom": 0.31, "mean_states_per_eV_per_atom_in_ranges_from_the_fermi_level": {"−1.5 to 0 eV": 1.19, "−0.3 to 0 eV": 0.38, "0 to 0.3 eV": 0.41, "0 to 1.5 eV": 0.46}, "shares_at_the_fermi_level_percent": {"Pd 4d": 49, "Ta 5d": 14, "Au 5d": 5, "the rest": 31}, "states_at_the_fermi_level_per_eV_per_atom_of_its_element": {"Ta 5d": 0.5, "Pd 4d": 0.21, "Au 5d": 0.087}}, "ground_state": {"method": "r²SCAN", "program": "our DFT code", "energy_above_hull_meV_per_atom": 0, "magnetic_order": "none"}, "notes_on_the_results": {"notes": ["Within 1.5 eV of the Fermi level the density of states, per eV and atom and averaged over about 0.1 eV, is highest (1.72) at the lower end of that range. Within 1.5 eV of the Fermi level it is lowest (0.28) at −0.10 eV."]}, "run_times": {"this_property": ["Our DFT code, r²SCAN single point with density of states (11 atoms, 486 k-points, 3,179-point k-mesh for the density of states): 79 s on 16 vCPUs (AMD EPYC)."]}}